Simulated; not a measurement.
{"subject": "Diffusion of the Mo interstitial along the (211) twin boundary of MoSi2 (C11b)", "series": ["Interstitials diffusing along the (211) twin boundary of MoSi2 (C11b), in which the moving element changes", "Diffusion of the Mo interstitial along grain boundaries of MoSi2 (C11b), in which the boundary changes"], "method": "Plane-wave PAW r²SCAN, at a cutoff of 450 eV, with no spin–orbit coupling, zero-point energy, tunnelling or entropy. The periodic cell has 162 sites and one defect, 8.4 Å from its images. Its size is fixed, as are the atoms at its second boundary, 12.9 Å away. The perfect crystal's cell has 81 sites, and meshes that are about as dense. The perfect crystal's lowest form was also relaxed in r²SCAN in a cell of 432 sites. That changes its lowest energy by -0.38 eV in r²SCAN, -0.35 eV in PBEsol and -0.33 eV in RPBE, and the segregation energies count from there. The perfect crystal's barriers are still the smaller cell's. A learned potential proposed the defect's forms and the hops between them, some of several atoms at once, within about 4.5 Å of the boundary. An optimiser of ours then relaxed on r²SCAN's forces the forms that might be lowest, and the forms and saddles of the lowest routes, aiming at 0.03 eV/Å, on 4 k-points and with a Gaussian smearing of 0.25 eV. Those runs had no spin. For some lesser hop it found only a path that stays under the route's top, and no saddle. Each relaxed hop was traced from end to end, in steps that move no atom by more than about 1 Å, so a short one may have no points but its ends and its top. No frequencies were calculated. Each energy is a single point on 27 k-points, with a search for lower electronic states, extrapolated from a smearing of 0.15 eV. There the program solves a few k-points and interpolates to the rest, and the search's trials take a coarser mesh. The other methods are such single points on r²SCAN's deciding structures, on 27 k-points, scaled to their own volume of MoSi2: PBEsol (300 eV, lengths × 0.9978) and RPBE (300 eV, lengths × 1.0101). Lengths, charges and moments are r²SCAN's. A route is a chain of hops that carries the defect on without end, at least partly along the named direction, and its migration barrier is its highest point over that defect's lowest form. Forms with Mo on the other element's site, beside an extra atom of that, were sought too, and a barrier counts from one if it's lowest. Hops to them weren't sought systematically, though any that turned up count, and that atom wasn't followed away. The clean boundary has the crystal's composition, and a strongly bound defect may mean that a real one doesn't. Each migration barrier counts from the lowest state in its own cell, so where the boundary binds the mover it can have a higher one than the crystal and still carry more.", "known_errors": "In random cases without a gap, a second search, twice as hard and on another potential, changed the easiest direction's value by 0.03 eV on average (2% of the mean value), and by over 0.1 eV in 4 of 32, and the other direction's by 0.02 eV on average (1% of the mean value), and by over 0.1 eV in 3 of 32. In tests, mostly of metals' grain boundaries, a new search in a cell of about twice the area changed the easiest direction's value by 0.15 eV on average (8% of the mean value), and by over 0.1 eV in 7 of 12, and the other direction's by 0.13 eV on average (6% of the mean value), and by over 0.1 eV in 3 of 11. One ordered boundary or interface at 0 K isn't a real one, which is more disordered and has many routes. In MoSi2 and WSi2 a defect's energy can converge slowly with the cell's size. So a weak binding's sign may differ at a lower coverage. ", "lab_check": "Too few measurements could be compared to pass or fail our migration barriers in conducting compounds. The mean error of r²SCAN was 1.56 eV for 3 loosely measured activation energies of guests in films of TiN (205% of their size, with all of ours too high). Such measurements disagree widely, and a film may have open gaps between its grains.", "clean_boundary": {"method": "r²SCAN", "crystal": "C11b", "disorientation_deg": 42.11, "energy_J_m2": 1.551, "excess_volume_A": 0.22, "work_of_separation_J_m2": 3.24, "roomiest_hole_radius_A": 2.23, "roomiest_hole_radius_in_the_bulk_A": 1.73, "repeat_in_coincidence_cells": 1, "found_by": "A search of 886 trials on interatomic potentials, ranked by the learned PET-MAD, varied the grains' slide, the boundary's number of atoms and its repeat, at the crystal's composition. r²SCAN relaxed the lowest candidates, and this is the lowest of those that ended soundly, or the simplest that ties with it."}, "doubts": ["Some of these results are doubtful; see the notes after them."], "in_the_perfect_crystal": [{"defect": "the Mo interstitial", "searched": {"PET-MAD": {"starts": 139, "forms": 4, "paths": 964}, "r²SCAN": {"forms": 5, "paths": 8, "further_tops_looked_at": 7}}, "forms": [{"form": "A", "atoms_between_sites": ["Mo", "Si"], "Mo_atom_farthest_off_a_site": {"neighbours_A": {"Si": [2.34, 2.35, 2.35, 2.38, 2.76], "Mo": [2.48, 2.48, 2.82]}, "next_atom_beyond_those_A": 3.3, "Voronoi_volume_A3": 13.0, "from_the_nearest_Mo_site_A": 2.22}, "host_atoms_well_off_their_sites": 2, "over_the_lowest_form_eV": {"r²SCAN": 0.0}}, {"form": "B", "antisites": ["Mo on Si"], "atoms_between_sites": ["Si", "Si"], "Mo_atom_farthest_off_a_site": {"neighbours_A": {"Si": [2.49, 2.56, 2.76, 2.76, 2.89, 2.89, 2.98], "Mo": [2.59, 2.6, 2.77, 2.77, 2.97]}, "next_atom_beyond_those_A": 3.25, "Voronoi_volume_A3": 14.7, "from_the_nearest_Mo_site_A": 2.32}, "host_atoms_well_off_their_sites": 2, "over_the_lowest_form_eV": {"r²SCAN": 0.96}}, {"form": "C", "antisites": ["Mo on Si"], "atoms_between_sites": ["Si"], "Mo_atom_farthest_off_a_site": {"neighbours_A": {"Mo": [2.57, 2.75, 2.75, 2.76, 2.76], "Si": [2.57, 2.58, 2.62, 2.63, 2.63, 2.63, 2.7, 3.21, 3.22]}, "next_atom_beyond_those_A": 4.05, "Voronoi_volume_A3": 13.3, "from_the_nearest_Mo_site_A": 2.49, "moment_muB": 0.65}, "host_atoms_well_off_their_sites": 2, "over_the_lowest_form_eV": {"r²SCAN": 0.97}}, {"form": "D", "atoms_between_sites": ["Mo", "Si", "Si"], "Mo_atom_farthest_off_a_site": {"neighbours_A": {"Si": [2.11, 2.11, 2.63, 2.63, 2.63, 2.63], "Mo": [2.49, 2.49]}, "next_atom_beyond_those_A": 3.17, "Voronoi_volume_A3": 12.2, "from_the_nearest_Mo_site_A": 2.26, "Bader_charge_e": -0.87}, "host_atoms_well_off_their_sites": 1, "over_the_lowest_form_eV": {"r²SCAN": 1.38}}], "main_hops": [{"hop": 1, "between_forms": ["A", "A"], "atoms_that_move_A": [["Si", 1.44], ["Si", 1.44], ["Mo", 1.35]], "Si_at_the_top": {"neighbours_A": {"Mo": [2.27, 2.42, 2.42, 2.51], "Si": [2.35, 2.35, 2.54, 2.74]}, "next_atom_beyond_those_A": 3.19, "Voronoi_volume_A3": 12.5, "Bader_charge_e": 0.15}, "top_over_its_two_ends_eV": {"r²SCAN": [0.81, 0.81]}, "top_over_the_lowest_form_eV": {"r²SCAN": 0.81}}, {"hop": 2, "between_forms": ["A", "A"], "atoms_that_move_A": [["Si", 1.93], ["Mo", 1.31]], "Si_at_the_top": {"neighbours_A": {"Mo": [2.12, 2.17], "Si": [2.25]}, "next_atom_beyond_those_A": 2.55, "Voronoi_volume_A3": 11.7, "Bader_charge_e": 0.57}, "top_over_its_two_ends_eV": {"r²SCAN": [1.38, 1.38]}, "top_over_the_lowest_form_eV": {"r²SCAN": 1.38}}], "lowest_route_in_any_direction": {"hops_in_a_repeat": 3, "repeat_A": 3.2, "highest_hop": 2, "migration_barrier_eV": {"r²SCAN": 1.38, "PBEsol": 1.23, "RPBE": 1.26}}}], "at_the_boundary": [{"defect": "the Mo interstitial", "searched": {"PET-MAD": {"starts": 232, "forms": 29, "paths": 724}, "r²SCAN": {"forms": 8, "paths": 1}}, "forms": [{"form": "A", "antisites": ["Mo on Si"], "atoms_between_sites": ["Si", "Si"], "Mo_atom_farthest_off_a_site": {"height_A": 0.0, "neighbours_A": {"Si": [2.59, 2.6, 2.6, 2.73, 2.73, 3.18, 3.18], "Mo": [2.66, 2.66, 2.75, 2.88, 3.18, 3.18]}, "next_atom_beyond_those_A": 3.71, "Voronoi_volume_A3": 15.3, "from_the_nearest_Mo_site_A": 2.59, "Bader_charge_e": 0.4}, "host_atoms_well_off_their_sites": 3, "over_the_lowest_form_eV": {"r²SCAN": 0.0}}, {"form": "B", "antisites": ["Mo on Si"], "atoms_between_sites": ["Si", "Si"], "Mo_atom_farthest_off_a_site": {"height_A": 0.0, "neighbours_A": {"Si": [2.59, 2.61, 2.61, 2.72, 2.72, 3.21, 3.21], "Mo": [2.63, 2.63, 2.74, 2.95, 3.18, 3.19]}, "next_atom_beyond_those_A": 3.66, "Voronoi_volume_A3": 15.4, "from_the_nearest_Mo_site_A": 2.57, "moment_muB": 0.25}, "host_atoms_well_off_their_sites": 3, "over_the_lowest_form_eV": {"r²SCAN": 0.13}}, {"form": "C", "atoms_between_sites": ["Mo"], "Mo_atom_farthest_off_a_site": {"height_A": 0.0, "neighbours_A": {"Si": [2.27, 2.34, 2.34, 2.39, 2.4]}, "next_atom_beyond_those_A": 2.67, "Voronoi_volume_A3": 12.3, "from_the_nearest_Mo_site_A": 2.37, "Bader_charge_e": -0.44}, "host_atoms_well_off_their_sites": 1, "over_the_lowest_form_eV": {"r²SCAN": 0.22}}, {"form": "D", "antisites": ["Mo on Si"], "atoms_between_sites": ["Si"], "Mo_atom_farthest_off_a_site": {"height_A": 0.0, "neighbours_A": {"Si": [2.46, 2.57, 2.57, 2.73, 2.74], "Mo": [2.57, 2.57, 2.83, 3.04]}, "next_atom_beyond_those_A": 3.18, "Voronoi_volume_A3": 15.1, "from_the_nearest_Mo_site_A": 2.49}, "host_atoms_well_off_their_sites": 2, "over_the_lowest_form_eV": {"r²SCAN": 0.27}}, {"form": "E", "atoms_between_sites": ["Mo", "Si", "Si", "Si"], "Mo_atom_farthest_off_a_site": {"height_A": 1.01, "neighbours_A": {"Si": [2.34, 2.34, 2.53, 2.54, 2.55], "Mo": [2.43, 2.65]}, "next_atom_beyond_those_A": 3.12, "Voronoi_volume_A3": 14.1, "from_the_nearest_Mo_site_A": 2.17, "Bader_charge_e": 0.05}, "host_atoms_well_off_their_sites": 3, "over_the_lowest_form_eV": {"r²SCAN": 0.34}}, {"form": "F", "atoms_between_sites": ["Mo", "Si", "Si"], "Mo_atom_farthest_off_a_site": {"height_A": 0.55, "neighbours_A": {"Si": [2.25, 2.36, 2.51, 2.62, 2.62], "Mo": [2.59, 2.76]}, "next_atom_beyond_those_A": 3.07, "Voronoi_volume_A3": 14.3, "from_the_nearest_Mo_site_A": 2.44, "Bader_charge_e": -0.05}, "host_atoms_well_off_their_sites": 2, "over_the_lowest_form_eV": {"r²SCAN": 0.74}}, {"form": "G", "antisites": ["Mo on Si"], "atoms_between_sites": ["Si", "Si"], "Mo_atom_farthest_off_a_site": {"height_A": 0.72, "neighbours_A": {"Si": [2.27, 2.62, 2.66, 2.68, 2.86, 2.99], "Mo": [2.63, 2.71, 2.82, 3.05]}, "next_atom_beyond_those_A": 3.2, "Voronoi_volume_A3": 15.3, "from_the_nearest_Mo_site_A": 2.48}, "host_atoms_well_off_their_sites": 3, "over_the_lowest_form_eV": {"r²SCAN": 0.77}}, {"form": "H", "atoms_between_sites": ["Mo", "Si"], "Mo_atom_farthest_off_a_site": {"height_A": 1.32, "neighbours_A": {"Si": [2.34, 2.37, 2.39, 2.46, 2.78, 2.89], "Mo": [2.47, 2.54, 2.86]}, "next_atom_beyond_those_A": 3.24, "Voronoi_volume_A3": 13.1, "from_the_nearest_Mo_site_A": 2.21, "Bader_charge_e": -0.08}, "host_atoms_well_off_their_sites": 2, "over_the_lowest_form_eV": {"r²SCAN": 0.96}}], "main_hops": [{"hop": 1, "between_forms": ["C", "F"], "atoms_that_move_A": [["Mo", 2.55], ["Mo", 2.44], ["Si", 1.69], ["Si", 0.89]], "Mo_at_the_top": {"height_A": 0.71, "neighbours_A": {"Si": [2.33, 2.35, 2.51, 2.65, 2.82, 2.83], "Mo": [2.41, 2.78, 2.85]}, "next_atom_beyond_those_A": 3.07, "Voronoi_volume_A3": 13.8, "Bader_charge_e": 0.09}, "top_over_its_two_ends_eV": {"r²SCAN": [2.16, 1.64]}, "top_over_the_lowest_form_eV": {"r²SCAN": 2.38}}], "lowest_route_along_[1-20]": {"hops_in_a_repeat": 2, "repeat_A": {"[1-20]": 2.15, "[21-5]": 3.97}, "highest_hop": 1, "migration_barrier_eV": {"r²SCAN": 2.38, "PBEsol": 2.4, "RPBE": 2.26}}, "lowest_route_along_[21-5]": {"hops_in_a_repeat": 2, "repeat_A": {"[1-20]": 2.15, "[21-5]": 3.97}, "highest_hop": 1, "migration_barrier_eV": {"r²SCAN": 2.38, "PBEsol": 2.4, "RPBE": 2.26}}}], "result": {"in the perfect crystal": {"migration_barrier_eV": {"r²SCAN": 1.38, "PBEsol": 1.23, "RPBE": 1.26}}, "along [1-20]": {"migration_barrier_eV": {"r²SCAN": 2.38, "PBEsol": 2.4, "RPBE": 2.26}}, "along [21-5]": {"migration_barrier_eV": {"r²SCAN": 2.38, "PBEsol": 2.4, "RPBE": 2.26}}, "segregation_energy_eV_negative_if_bound": {"r²SCAN": -4.82, "PBEsol": -4.9, "RPBE": -4.58}, "easiest_top_over_the_lowest_state_in_the_perfect_crystal_eV": {"r²SCAN": -2.43, "PBEsol": -2.51, "RPBE": -2.32}, "easiest_direction_less_the_perfect_crystal_eV": {"r²SCAN": 1.0, "PBEsol": 1.17, "RPBE": 1.01}, "agreement": "The methods agree on the sign. In r²SCAN, PBEsol and RPBE the migration barrier is higher along the boundary. They span 0.17 eV, or 15% of the largest.", "with_the_segregation_energy_counted": {"about": "That difference plus the segregation energy is the change in the activation energy of the flux that this defect carries, while it's dilute and in equilibrium with the perfect crystal. A strongly bound one soon fills its sites, and then gains less. Another defect may carry more.", "easiest_direction_less_the_perfect_crystal_eV": {"r²SCAN": -3.82, "PBEsol": -3.74, "RPBE": -3.57}, "agreement": "The methods agree on the sign. In r²SCAN, PBEsol and RPBE that flux has a lower activation energy along the boundary. They span 0.25 eV, or 7% of the largest."}, "log10_rates": {"about": "The common logarithm of (kT/h) exp(−E/kT), per second, with that migration barrier as E. The prefactor is assumed, and entropies and correlation are left out, so it may be off by a few powers of ten. It's for a defect that is already there.", "at_100_C": {"easiest direction": {"r²SCAN": -19.3, "PBEsol": -19.5, "RPBE": -17.6, "spread": 1.9}, "perfect crystal": {"r²SCAN": -5.7, "PBEsol": -3.7, "RPBE": -4.1, "spread": 2.0}}, "at_400_C": {"easiest direction": {"r²SCAN": -4.7, "PBEsol": -4.8, "RPBE": -3.8, "spread": 1.0}, "perfect crystal": {"r²SCAN": 2.8, "PBEsol": 3.9, "RPBE": 3.7, "spread": 1.1}}}}, "structures": {"of": "the Mo interstitial, at the boundary, relaxed in r²SCAN", "cell_A": [[9.3072, 3.9741, 0.0], [-2.8638, 7.9482, 0.0], [0.0, 0.0, 25.7905]], "boundary_at_z_A": 12.9, "symbols": "Si Si Si Si Si Si Si Si Si Si Si Si Si Si Si Si Si Si Mo Mo Mo Mo Mo Mo Mo Mo Mo Si Si Si Si Si Si Si Si Si Si Si Si Si Si Si Si Si Si Si Si Si Si Si Si Si Si Si Si Si Si Si Si Si Si Si Si Si Si Si Si Si Si Si Si Si Si Si Si Si Si Si Si Si Si Si Si Si Si Si Si Si Si Si Si Si Si Si Si Si Si Si Si Si Si Si Si Si Si Si Si Si Si Si Si Si Si Si Si Si Si Mo Mo Mo Mo Mo Mo Mo Mo Mo Mo Mo Mo Mo Mo Mo Mo Mo Mo Mo Mo Mo Mo Mo Mo Mo Mo Mo Mo Mo Mo Mo Mo Mo Mo Mo Mo Mo Mo Mo Mo Mo Mo Mo Mo Mo Mo", "lowest_form_A": [[2.42, 1.41, 0.0], [4.62, 0.12, 0.0], [4.27, -2.28, 1.23], [1.44, 0.48, 1.99], [1.44, 0.48, 23.8], [4.27, -2.28, 24.56], [4.56, 5.38, 0.0], [6.77, 4.1, 0.0], [6.42, 1.69, 1.23], [3.59, 4.45, 1.99], [3.59, 4.45, 23.8], [6.42, 1.69, 24.56], [6.71, 9.36, 0.0], [8.92, 8.07, 0.0], [8.56, 5.66, 1.23], [5.74, 8.43, 1.99], [5.74, 8.43, 23.8], [8.56, 5.66, 24.56], [2.23, -1.09, 0.0], [6.46, -0.9, 1.56], [6.46, -0.9, 24.23], [4.38, 2.89, 0.0], [8.61, 3.08, 1.56], [8.61, 3.08, 24.23], [6.52, 6.86, 0.0], [10.75, 7.05, 1.56], [10.75, 7.05, 24.23], [3.62, 1.92, 2.43], [5.7, 0.74, 3.41], [5.73, -1.79, 3.83], [2.86, 1.02, 4.8], [2.87, -1.52, 5.22], [5.01, -2.71, 6.18], [2.14, 2.7, 6.64], [4.29, 1.52, 7.61], [4.29, -1.01, 8.04], [1.43, 1.78, 8.99], [1.45, -0.75, 9.45], [3.52, -1.91, 10.41], [5.68, -0.49, 10.86], [2.93, 2.28, 11.64], [4.71, -1.4, 12.9], [2.55, -0.14, 12.9], [2.93, 2.28, 14.15], [5.68, -0.49, 14.93], [3.53, -1.91, 15.38], [1.45, -0.75, 16.34], [1.43, 1.78, 16.8], [4.29, -1.01, 17.75], [4.29, 1.52, 18.18], [2.14, 2.7, 19.15], [5.01, -2.71, 19.61], [2.87, -1.52, 20.57], [2.86, 1.02, 20.99], [5.73, -1.79, 21.96], [5.7, 0.74, 22.38], [3.62, 1.92, 23.36], [5.76, 5.89, 2.43], [7.85, 4.71, 3.41], [7.88, 2.18, 3.83], [5.0, 4.99, 4.81], [5.02, 2.45, 5.23], [7.15, 1.27, 6.19], [4.28, 6.68, 6.66], [6.44, 5.48, 7.59], [6.43, 2.95, 8.07], [3.54, 5.76, 9.0], [3.58, 3.22, 9.42], [5.65, 2.09, 10.49], [7.89, 3.47, 10.88], [4.9, 6.24, 11.7], [6.89, 2.58, 12.9], [4.9, 6.24, 14.09], [7.0, 7.59, 13.96], [7.89, 3.47, 14.91], [5.65, 2.09, 15.3], [3.59, 3.22, 16.37], [3.54, 5.76, 16.79], [6.43, 2.95, 17.72], [6.44, 5.48, 18.2], [4.28, 6.68, 19.13], [7.15, 1.27, 19.6], [5.02, 2.45, 20.56], [5.0, 4.99, 20.98], [7.88, 2.18, 21.96], [7.85, 4.71, 22.38], [5.76, 5.89, 23.36], [7.91, 9.87, 2.42], [9.99, 8.69, 3.41], [10.03, 6.16, 3.83], [7.15, 8.96, 4.8], [7.16, 6.42, 5.23], [9.3, 5.24, 6.18], [6.44, 10.65, 6.65], [8.59, 9.48, 7.55], [8.59, 6.93, 8.02], [5.69, 9.74, 9.0], [5.69, 7.17, 9.39], [7.92, 5.95, 10.35], [10.03, 7.45, 10.84], [7.14, 10.24, 11.73], [9.23, 6.51, 12.9], [7.0, 7.59, 11.83], [7.14, 10.24, 14.06], [10.04, 7.45, 14.96], [7.92, 5.95, 15.44], [5.69, 7.17, 16.4], [5.69, 9.74, 16.79], [8.59, 6.93, 17.77], [8.59, 9.48, 18.24], [6.44, 10.65, 19.14], [9.3, 5.24, 19.61], [7.16, 6.42, 20.56], [7.15, 8.96, 20.99], [10.03, 6.16, 21.96], [10.0, 8.69, 22.38], [7.91, 9.87, 23.36], [3.57, -0.65, 2.93], [0.71, -0.4, 4.32], [5.0, -0.13, 5.73], [2.14, 0.13, 7.12], [6.43, 0.38, 8.53], [3.58, 0.65, 9.9], [0.74, 0.88, 11.29], [4.91, 1.07, 12.9], [0.74, 0.88, 14.5], [3.58, 0.65, 15.89], [6.43, 0.38, 17.26], [2.14, 0.13, 18.67], [5.0, -0.13, 20.06], [0.71, -0.4, 21.48], [3.57, -0.65, 22.86], [5.72, 3.32, 2.94], [2.86, 3.58, 4.32], [7.15, 3.84, 5.74], [4.29, 4.11, 7.13], [8.59, 4.35, 8.53], [5.72, 4.61, 9.96], [2.78, 4.86, 11.29], [7.18, 5.12, 12.9], [2.78, 4.86, 14.5], [5.72, 4.61, 15.82], [8.59, 4.35, 17.26], [4.29, 4.11, 18.66], [7.15, 3.84, 20.05], [2.86, 3.58, 21.47], [5.72, 3.32, 22.86], [7.86, 7.29, 2.94], [5.01, 7.55, 4.32], [9.31, 7.82, 5.72], [6.44, 8.08, 7.12], [10.72, 8.34, 8.52], [7.88, 8.6, 9.9], [4.93, 8.83, 11.28], [9.26, 9.0, 12.9], [4.93, 8.83, 14.51], [7.88, 8.6, 15.89], [10.72, 8.34, 17.27], [6.44, 8.08, 18.66], [9.31, 7.82, 20.07], [5.01, 7.55, 21.47], [7.86, 7.29, 22.86], [4.69, 3.94, 12.9]], "top_of_the_easiest_route_A": [[2.42, 1.41, 0.0], [4.62, 0.12, 0.0], [4.27, -2.28, 1.23], [1.44, 0.48, 1.99], [1.44, 0.48, 23.8], [4.27, -2.28, 24.56], [4.56, 5.38, 0.0], [6.77, 4.1, 0.0], [6.42, 1.69, 1.23], [3.59, 4.45, 1.99], [3.59, 4.45, 23.8], [6.42, 1.69, 24.56], [6.71, 9.36, 0.0], [8.92, 8.07, 0.0], [8.56, 5.66, 1.23], [5.74, 8.43, 1.99], [5.74, 8.43, 23.8], [8.56, 5.66, 24.56], [2.23, -1.09, 0.0], [6.46, -0.9, 1.56], [6.46, -0.9, 24.23], [4.38, 2.89, 0.0], [8.61, 3.08, 1.56], [8.61, 3.08, 24.23], [6.52, 6.86, 0.0], [10.75, 7.05, 1.56], [10.75, 7.05, 24.23], [3.61, 1.92, 2.42], [5.69, 0.74, 3.41], [5.72, -1.79, 3.83], [2.84, 1.01, 4.8], [2.86, -1.53, 5.22], [4.99, -2.72, 6.18], [2.13, 2.7, 6.64], [4.27, 1.51, 7.59], [4.27, -1.02, 8.05], [1.4, 1.77, 8.96], [1.41, -0.77, 9.4], [3.54, -1.96, 10.38], [5.71, -0.5, 10.85], [2.72, 2.25, 11.84], [4.81, -1.44, 12.92], [2.72, -0.32, 12.31], [3.64, 2.68, 14.19], [5.74, -0.47, 14.92], [3.6, -1.91, 15.42], [1.43, -0.72, 15.98], [1.45, 1.77, 16.7], [4.3, -1.0, 17.76], [4.31, 1.53, 18.24], [2.15, 2.71, 19.13], [5.02, -2.7, 19.61], [2.88, -1.51, 20.55], [2.86, 1.02, 20.96], [5.74, -1.79, 21.96], [5.71, 0.74, 22.38], [3.62, 1.92, 23.36], [5.76, 5.89, 2.43], [7.84, 4.71, 3.41], [7.87, 2.18, 3.83], [4.99, 4.98, 4.81], [5.0, 2.44, 5.23], [7.13, 1.26, 6.19], [4.27, 6.67, 6.65], [6.41, 5.48, 7.59], [6.4, 2.95, 8.05], [3.53, 5.74, 9.0], [3.53, 3.19, 9.46], [5.64, 2.04, 10.43], [7.82, 3.48, 10.84], [4.93, 6.29, 11.71], [6.91, 2.58, 12.92], [4.81, 3.8, 12.37], [5.05, 6.3, 14.14], [7.56, 3.4, 15.2], [5.69, 2.01, 15.48], [3.57, 3.27, 16.5], [3.57, 5.81, 16.82], [6.45, 2.96, 17.79], [6.46, 5.52, 18.19], [4.31, 6.69, 19.16], [7.19, 1.27, 19.62], [5.03, 2.46, 20.58], [5.02, 5.0, 21.0], [7.89, 2.19, 21.96], [7.86, 4.72, 22.38], [5.77, 5.9, 23.37], [7.91, 9.86, 2.42], [9.99, 8.68, 3.4], [10.02, 6.15, 3.82], [7.14, 8.96, 4.8], [7.15, 6.42, 5.22], [9.28, 5.23, 6.18], [6.42, 10.64, 6.64], [8.57, 9.45, 7.57], [8.56, 6.92, 8.03], [5.68, 9.72, 9.0], [5.69, 7.18, 9.43], [7.82, 6.0, 10.36], [10.0, 7.41, 10.85], [7.21, 10.24, 11.65], [9.13, 6.39, 13.04], [7.04, 7.64, 12.22], [7.21, 9.39, 13.87], [10.15, 7.48, 14.89], [7.8, 6.0, 15.29], [5.76, 7.21, 16.35], [5.8, 9.72, 16.81], [8.64, 6.9, 17.73], [8.6, 9.5, 18.16], [6.48, 10.66, 19.12], [9.33, 5.24, 19.59], [7.19, 6.43, 20.56], [7.17, 8.97, 20.98], [10.04, 6.16, 21.95], [10.0, 8.69, 22.38], [7.92, 9.87, 23.36], [3.56, -0.66, 2.93], [0.7, -0.4, 4.32], [4.99, -0.14, 5.73], [2.13, 0.12, 7.11], [6.41, 0.38, 8.54], [3.53, 0.62, 9.96], [4.92, 1.09, 12.84], [1.72, 1.21, 14.06], [3.66, 0.66, 15.95], [6.46, 0.4, 17.3], [2.15, 0.14, 18.66], [5.03, -0.12, 20.08], [0.72, -0.39, 21.48], [3.58, -0.65, 22.86], [5.71, 3.32, 2.93], [2.85, 3.57, 4.32], [7.14, 3.84, 5.73], [4.27, 4.09, 7.13], [8.55, 4.35, 8.5], [5.68, 4.6, 9.94], [2.81, 4.86, 11.27], [6.98, 5.13, 12.77], [2.87, 4.96, 14.53], [5.68, 4.66, 15.94], [8.61, 4.36, 17.22], [4.31, 4.12, 18.71], [7.19, 3.85, 20.06], [2.87, 3.58, 21.48], [5.73, 3.33, 22.86], [7.86, 7.29, 2.93], [5.0, 7.55, 4.32], [9.29, 7.81, 5.72], [6.42, 8.07, 7.12], [10.71, 8.32, 8.52], [7.84, 8.57, 9.92], [4.96, 8.85, 11.3], [9.34, 8.94, 12.75], [4.94, 8.87, 14.56], [7.96, 8.52, 15.93], [10.77, 8.35, 17.27], [6.46, 8.08, 18.68], [9.32, 7.82, 20.06], [5.03, 7.56, 21.49], [7.87, 7.3, 22.86], [-0.06, -0.35, 13.61], [0.64, 0.88, 11.22]]}, "notes_on_the_results": {"doubts": ["For the Mo interstitial, at the boundary: its lowest form has an atom on another element's site, and might come apart.", "For the Mo interstitial, at the boundary: its highest hop along [1-20] moves 4 atoms at once, by 7.6 Å in all, in a cell only 8.4 Å wide, so its barrier may depend on that width.", "For the Mo interstitial, at the boundary: its highest hop along [21-5] moves 4 atoms at once, by 7.6 Å in all, in a cell only 8.4 Å wide, so its barrier may depend on that width."]}, "run_times": ["search for forms and paths on the learned potential PET-MAD (163 atoms): 5,718 s on 16 vCPUs (AMD EPYC).", "r²SCAN relaxations of forms, paths and saddles in the DFT code, 23 runs (82 to 163 atoms): 63 to 3,654 s each on 8 vCPUs (AMD EPYC, Intel Xeon).", "search for forms and paths on the learned potential PET-MAD, 12 runs (82 to 163 atoms): 2 to 1,693 s each on 8 vCPUs (AMD EPYC, Intel Xeon).", "r²SCAN single point, with a search for lower electronic states, in the DFT code, 10 runs (162 to 163 atoms): 27 to 43 s each on one H200.", "PBEsol stresses of the perfect crystal, for its lattice, in the DFT code (3 atoms): 20 s on 16 vCPUs (AMD EPYC).", "PBEsol single point, with a search for lower electronic states, in the DFT code, 3 runs (162 to 163 atoms): 14 to 15 s each on one H200.", "RPBE stresses of the perfect crystal, for its lattice, in the DFT code (3 atoms): 19 s on 16 vCPUs (AMD EPYC).", "RPBE single point, with a search for lower electronic states, in the DFT code, 3 runs (162 to 163 atoms): 14 to 22 s each on one H200.", "r²SCAN single point, with a search for lower electronic states, in the DFT code, 8 runs (81 to 82 atoms): 231 to 1,290 s each on 8 vCPUs (AMD EPYC, Intel Xeon).", "PBEsol single point, with a search for lower electronic states, in the DFT code, 4 runs (81 to 82 atoms): 78 to 129 s each on 8 vCPUs (AMD EPYC, Intel Xeon).", "RPBE single point, with a search for lower electronic states, in the DFT code, 4 runs (81 to 82 atoms): 89 to 140 s each on 8 vCPUs (AMD EPYC, Intel Xeon).", "r²SCAN relaxation (82 atoms): 52 s on 8 vCPUs (AMD EPYC).", "rev-vdW-DF2 stresses of the perfect crystal, for its lattice, in the DFT code (3 atoms): 36 s on 16 vCPUs (Intel Xeon).", "rev-vdW-DF2 single point, with a search for lower electronic states, in the DFT code, 2 runs (81 to 82 atoms): 104 to 112 s each on 8 vCPUs (AMD EPYC).", "r²SCAN relaxation (433 atoms): 21 s on one H100.", "r²SCAN single point, with a search for lower electronic states, in the DFT code, 2 runs (432 to 433 atoms): 69 to 97 s each on one H100.", "PBEsol single point, with a search for lower electronic states, in the DFT code, 2 runs (432 to 433 atoms): 19 to 35 s each on one H100.", "RPBE single point, with a search for lower electronic states, in the DFT code, 2 runs (432 to 433 atoms): 30 to 32 s each on one H100.", "rev-vdW-DF2 single point, with a search for lower electronic states, in the DFT code, 2 runs (432 to 433 atoms): 34 to 39 s each on one H100."]}